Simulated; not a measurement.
{"material": "I4/mcm TiSb₂(110) on I4₁/amd ZrSiO₄(110)", "family": "metals on semiconductors and insulators", "design": {"substrate": "ZrSiO4", "film": "TiSb2", "fit": 1}, "method": "One abrupt interface between two stoichiometric slabs in vacuum, at 0 K, with the film strained to the substrate. Indices are on the axes of each space group's standard setting. Each crystal was relaxed beforehand in r²SCAN+rVV10 in VASP. The learned potential PET-MAD ranked its faces and endings, and with D3 chose the arrangement, and but for magnetic metals and some other magnets set the film's thinning and inner displacements and each slab's far face, which DFT holds as they are. r²SCAN+rVV10 in our DFT code (PAW, 480 eV, dipole correction) relaxed up to 6 Å on each side of the interface, and the same atoms of each slab alone, for up to three pairs of endings. The values are those of the pair with the highest work of separation less the cost of its two cuts, which is the potential's less what the bare slabs gain in DFT. Band edges are those of the unstrained bulk crystals in HSE06, plus any spin–orbit shift from r²SCAN in VASP, lined up by the atoms' potentials in each slab's middle, and followed to the interface along any field there.", "check_against_measurements": {"summary": "The barriers were compared with published measurements on 249 pairs, whatever face was measured and with a pair's two barriers related by its measured gap, and were 0.45 eV off for electrons and 0.53 for holes (root mean square), with the largest misses on wide gaps. Their differences between two substrates under one metal beat predicting none, though for electrons only narrowly without the gaps of over 5 eV, but those between two metals on one substrate didn't: they were 0.44 eV off against 0.38, though 70% of those measured at 0.2 eV or more had the right sign. The works were compared with those of 62 pairs, mostly from liquid drops on ceramics or glass and then raised by 28% (the median by which the solid metals' calculated surface energies exceed their liquids' measured surface tensions), and were 0.76 J/m² too high on average, most of all on nitrides, SiC and diamond, and their differences were worse than predicting none (1.04 against 0.54 J/m²). The dipole is unchecked. Where two metals' barriers were calculated to differ by 0.65 eV or more, the measured difference was typically a third of that, so a ranking of metals is the calculation's, and may not hold in real contacts. The 25 electron barriers that were calculated at 0.6 eV or less, with 1.5 eV or more for holes, were 0.5 eV too low on average. About a fifth of the library was added after this comparison: most of its magnets, ordered alloys and semimetals, every crystal of over 24 atoms, and those with Pr, Nd or a noble gas. Eleven electron barriers with those metals, seven of them Cr's, were then 0.77 eV off, or 0.43 without Cr on BN, which was 2.2 eV too low. Three more were stopped unfinished.", "properties": {"electron barrier": {"bar": "missed, with an error in a change of substrate of 0.63 eV, against a bar of 0.40 and 1.31 for predicting no change", "least_change_taken_as_resolved": "0.65 eV"}, "hole barrier": {"bar": "missed, with an error in a change of substrate of 0.80 eV, against a bar of 0.40 and 1.71 for predicting no change", "least_change_taken_as_resolved": "0.8 eV"}}, "failed": {"a barrier's change between two metals on one substrate": "an error of 0.44 eV, against a bar of 0.40 and 0.38 for predicting no change", "work of separation": "an error in a change of 1.04 J/m², against a bar of 0.45 and 0.54 for predicting no change"}}, "known_limit": "Against measurements of liquid metals on crystals with a gap, this method's works of separation did worse than predicting no change. They are those of ideal, clean faces, and can be many times the measured ones, above all on diamond, SiC and nitrides.", "warnings": ["Nothing tests how far the two crystals would react in time, or whether this interface could be grown. Other faces, endings or oxygen contents can give very different values."], "substrate": {"formula": "ZrSiO4", "space_group": "I4_1/amd", "lattice_lengths_A": [6.605, 6.605, 5.99], "face": "(110)", "cells_in_the_ending": 1, "outer_planes_before_relaxing": "O₂, ZrSi at 0.9 Å, O₂ at 1.7 Å, O₂ at 2.3 Å", "on_the_relaxed_bare_face": "each element's outermost atom lies at a depth of 0.0 Å for O, 0.8 Å for Si and 1.0 Å for Zr", "hse06_gap_eV": 6.49, "r2scan_rvv10_gap_without_spin_orbit_coupling_eV": 5.27, "spin_orbit_coupling_included": true, "bare_ionisation_energy_eV": 9.27, "bare_electron_affinity_eV": 2.78}, "film": {"formula": "TiSb2", "space_group": "I4/mcm", "lattice_lengths_A": [6.677, 6.677, 5.785], "face": "(110)", "cells_in_the_ending": 1, "outer_planes_before_relaxing": "Sb, Ti₂ at 0.9 Å, Sb at 1.9 Å", "on_the_relaxed_bare_face": "each element's outermost atom lies at a depth of 0.0 Å for Sb and 1.1 Å for Ti", "note": "The lattice lengths are the unstrained crystal's, and the bare levels the strained film's.", "bare_work_function_eV": 4.82}, "fit": "1 cell of TiSb₂(110) on 1 of ZrSiO₄(110), with [1-11] along [1-1-1], in 28.0 Å² and 66 atoms; the film is strained by +3.5% and −1.1% in the plane and −0.7% along its normal", "values": {"electron_barrier_eV": 1.89, "hole_barrier_eV": 4.6, "work_of_separation_J_per_m2": 1.54, "shortest_distance_across_A": 2.01, "interface_dipole_eV": 0.15}, "standard_errors": {}, "definitions": {"electron_barrier_eV": "The substrate's conduction edge less the Fermi level.", "hole_barrier_eV": "The Fermi level less the substrate's valence edge.", "work_of_separation_J_per_m2": "The energy to part the interface into two relaxed slabs, with the film still strained.", "shortest_distance_across_A": "The shortest distance between an atom of the substrate and one of the film.", "interface_dipole_eV": "How far joining raises the film's levels against the substrate's, from where a common vacuum level puts them."}, "search": ["the learned potential PET-MAD, with D3's dispersion, relaxed 32 placings of 2 pairs of endings, and has a work of separation of 1.73 J/m² for this one", "ZrSiO₄ ends, before relaxing and in one cell of its face, in O₂, ZrSi at 0.9 Å, O₂ at 1.7 Å, O₂ at 2.3 Å", "TiSb₂ ends, before relaxing and in one cell of its face, in Sb, Ti₂ at 0.9 Å, Sb at 1.9 Å"], "other_endings": ["in the same DFT with TiSb₂ ending in Sb₂, Sb at 1.4 Å, Ti₂ at 2.4 Å, which ranks 1.09 J/m² behind: electron barrier 3.10 eV, hole barrier 3.39 eV, dipole −0.86 eV and work of separation 0.44 J/m², with a bare work function of 5.02 eV for TiSb₂ and Sb–O nearest across (its joined cell's furthest atom, of Sb, moved 0.34 Å)"], "bonding": "shortest distance across 2.01 Å (Ti–O, the film's atom first); contacts within 1.17 times their covalent radii and 0.7 Å of both atoms' shortest: Ti–O 7.1 per nm² at 2.01–2.10 Å, Sb–Zr 3.6 per nm² at 3.08 Å", "structure": {"cell_A": [[5.548, 0.0, 0.0], [-2.315, 5.042, 0.0], [0.0, 0.0, 46.08]], "symbols": "O O Zr Si O O O O Zr Si O O O O Zr Si O O O O Zr Si O O O O Zr Si O O O O Zr Si O O O O Zr Si O O O O Zr Si O O Sb Sb Sb Ti Ti Sb Sb Sb Sb Ti Ti Sb Sb Sb Sb Ti Ti Sb", "substrate_atoms": 48, "positions_from_the_learned_potential_A": [[4.2, 1.09, 7.09], [-0.95, 3.94, 7.07], [0.46, 5.04, 8.12], [4.39, 2.52, 7.88], [3.04, 2.24, 8.82], [0.18, 2.82, 8.83], [1.32, 0.42, 9.52], [1.9, 4.63, 9.53], [1.62, 2.52, 10.35], [5.55, 0.0, 10.38], [-0.14, 1.36, 11.24], [3.37, 3.68, 11.23], [0.6, 3.68, 11.83], [2.64, 1.36, 11.83], [-1.16, 2.52, 12.7], [0.46, 5.04, 12.7], [-0.85, 4.6, 13.56], [4.08, 0.44, 13.56], [2.92, 2.96, 14.17], [0.31, 2.08, 14.17], [-2.32, 5.04, 15.03], [1.62, 2.52, 15.03], [1.47, 3.89, 15.89], [1.76, 1.15, 15.89], [4.54, 1.15, 16.51], [-1.3, 3.89, 16.51], [2.77, 0.0, 17.37], [-1.16, 2.52, 17.37], [3.09, 2.08, 18.23], [0.15, 2.96, 18.23], [1.3, 0.44, 18.84], [1.93, 4.6, 18.84], [1.62, 2.52, 19.7], [-2.32, 5.04, 19.7], [-0.14, 1.36, 20.59], [3.37, 3.69, 20.6], [0.59, 3.68, 21.2], [2.63, 1.36, 21.2], [4.39, 2.52, 22.03], [0.47, 5.04, 22.05], [-0.81, 4.6, 22.96], [4.08, 0.43, 22.93], [2.92, 2.91, 23.54], [0.32, 2.11, 23.52], [0.03, 0.01, 24.34], [1.6, 2.56, 24.42], [1.64, 3.96, 25.28], [1.52, 1.26, 25.41], [0.73, 3.16, 39.01], [-1.82, 4.8, 39.0], [3.41, 1.47, 37.73], [2.23, 3.97, 36.65], [0.62, 1.45, 36.65], [-0.54, 3.97, 35.8], [4.6, 0.68, 34.34], [2.19, 2.22, 34.34], [-0.54, 3.97, 32.92], [0.62, 1.45, 31.99], [2.23, 3.97, 32.0], [3.39, 1.45, 31.09], [0.64, 3.17, 29.66], [-1.75, 4.71, 29.69], [3.36, 1.44, 28.17], [2.03, 3.98, 27.29], [0.64, 1.18, 27.33], [-0.87, 3.46, 26.54]], "relaxed_positions_A": [[4.2, 1.09, 7.09], [-0.95, 3.94, 7.07], [0.46, 5.04, 8.12], [4.39, 2.52, 7.88], [3.04, 2.24, 8.82], [0.18, 2.82, 8.83], [1.32, 0.42, 9.52], [1.9, 4.63, 9.53], [1.62, 2.52, 10.35], [5.55, 0.0, 10.38], [-0.14, 1.36, 11.24], [3.37, 3.68, 11.23], [0.6, 3.68, 11.83], [2.64, 1.36, 11.83], [-1.16, 2.52, 12.7], [0.46, 5.04, 12.7], [-0.85, 4.6, 13.56], [4.08, 0.44, 13.56], [2.92, 2.96, 14.17], [0.31, 2.08, 14.17], [-2.32, 5.04, 15.03], [1.62, 2.52, 15.03], [1.47, 3.89, 15.89], [1.76, 1.15, 15.89], [4.54, 1.15, 16.51], [-1.3, 3.89, 16.51], [2.77, 0.0, 17.37], [-1.16, 2.52, 17.37], [3.09, 2.08, 18.23], [0.15, 2.96, 18.23], [1.3, 0.44, 18.84], [1.93, 4.6, 18.84], [1.62, 2.52, 19.7], [-2.32, 5.04, 19.7], [-0.15, 1.37, 20.56], [3.38, 3.68, 20.57], [0.6, 3.68, 21.17], [2.62, 1.36, 21.17], [4.39, 2.52, 22.03], [0.46, 5.04, 22.04], [-0.82, 4.59, 22.93], [4.08, 0.43, 22.9], [2.92, 2.89, 23.52], [0.32, 2.11, 23.5], [0.01, 0.0, 24.36], [1.61, 2.52, 24.4], [1.62, 3.94, 25.25], [1.56, 1.21, 25.38], [0.81, 3.32, 38.99], [-1.74, 4.95, 38.99], [3.48, 1.62, 37.72], [2.31, 4.13, 36.63], [0.7, 1.6, 36.64], [-0.46, 4.12, 35.79], [4.67, 0.83, 34.33], [2.26, 2.37, 34.33], [-0.46, 4.12, 32.9], [0.69, 1.6, 31.98], [2.31, 4.12, 31.98], [3.43, 1.56, 31.06], [0.73, 3.3, 29.68], [-1.69, 4.83, 29.69], [3.33, 1.42, 28.11], [2.04, 4.02, 27.22], [0.64, 1.17, 27.27], [-0.86, 3.39, 26.51]], "largest_force_eV_per_A": 0.038}, "run_times": ["structure search with the learned potential PET-MAD and D3 (66 atoms): 168 s on 16 vCPUs (AMD EPYC).", "r²SCAN+rVV10 potentials and edges of a bulk crystal in our DFT code (12 atoms): 5 s on 16 vCPUs (AMD EPYC).", "HSE06 band edges of a bulk crystal in our DFT code (12 atoms): 9 s on 16 vCPUs (AMD EPYC).", "r²SCAN+rVV10 relaxation of a slab in our DFT code, 5 runs (18 to 66 atoms): 49 to 152 s each on 16 vCPUs (AMD EPYC, Intel Xeon).", "r²SCAN+rVV10 single point of a slab in our DFT code, 5 runs (18 to 66 atoms): 13 to 86 s each on 16 vCPUs (AMD EPYC)."]}